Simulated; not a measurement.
{"formula": "La3Al4Ge6", "space_group": "P-3m1", "property": "surface energy and work function", "of": {"face": "(1 0 -1 0)", "terminations": ["AlGe (out of Al2Ge3), with AlGe (out of Al2Ge3) at 1.24 Å, 2 La (out of 3 La) at 2.49 Å and Al2Ge3 at 3.73 Å beneath it as cut", "La (out of 3 La), with AlGe2 (out of Al2Ge3) at 1.24 Å, AlGe2 (out of Al2Ge3) at 2.49 Å and 3 La at 3.73 Å beneath it as cut"]}, "method": {"name": "r²SCAN on a slab", "program": "dft"}, "notes": ["The cut isn't flat, but goes round some atoms.", "The cut breaks 13.8 La–Ge (3.14 to 3.39 Å), 8.8 La–Al (3.57 to 3.63 Å), 5.0 Al–Ge (2.57 Å) and 1.3 Ge–Ge (2.51 Å) bonds per nm², besides 2.5 Al–Al (3.13 Å) contacts, for the two new faces together.", "The slab's two sides differ, so its energy and stress are their means, and any pair of numbers is in the order of the terminations.", "The slab is bare and stoichiometric. A learned potential (PET-OMat) chose its cut and starting positions, from which r²SCAN relaxed it, with its middle held."], "caution": "Some of these results are doubtful; see the notes after them.", "structure": {"cell": {"a": 4.308, "c": 18.486}, "sites": [["La", "1a", 0, 0, 0], ["La", "2c", 0, 0, 0.3844], ["Al", "2d", "1/3", "2/3", 0.1385], ["Al", "2d", "1/3", "2/3", 0.7585], ["Ge", "2d", "1/3", "2/3", 0.2776], ["Ge", "2d", "1/3", "2/3", 0.5087], ["Ge", "2d", "1/3", "2/3", 0.8964]], "relaxed_in": "r²SCAN", "starting_structure": "a guess, made by putting other elements into another crystal's structure, and relaxing or resizing it with learned potentials", "slab": {"atoms": 39, "thickness_A": 11.2, "surface_cell": {"a": 4.31, "b": 18.49, "gamma": 90.0}}}, "values": {"mean_surface_energy_J_per_m2": null, "work_function_eV": null}, "ground_state": {"method": "r²SCAN", "program": "dft", "energy_above_hull_meV_per_atom": 3, "magnetic_order": "none"}, "notes_on_the_results": {"notes": ["More than 3.5 Å below the face, neighbouring atoms move 0.6 Å against each other as the slab relaxes, so it may no longer be a piece of this crystal. So its figures are unreliable, and none is given as a value."], "on_the_method": {"known_error": "None applies, since it gives no value."}}, "run_times": {"this_property": ["The learned potential PET-OMat, first guess at the structure, which DFT may not use (13 atoms): 9 s on 4 vCPUs (Intel Xeon).", "The learned potential PET-OMat, screening and relaxations of candidate slabs, 3 runs (at most 112 atoms): from 26 s (1 face) to 5.5 min (15 faces) on 16 vCPUs (AMD EPYC), summing to 7.5 min.", "r²SCAN relaxation in a fixed cell, 5 runs (cell with vacuum): from 8 s (13 atoms, 81 k-points, 4 steps) to 4.0 min (78 atoms, 10 k-points, 7 steps) on 16 vCPUs, summing to 9.0 min.", "r²SCAN single point, 8 runs: from 7 s (13 atoms, 676 k-points) to 4.2 min (26 atoms, 378 k-points) on 16 vCPUs, summing to 13 min.", "r²SCAN single point (13 atoms, 169 k-points, cell with vacuum): 38 s on 4 vCPUs (Intel Xeon).", "Together these used 7.9 vCPU-hours.", "These runs were for 5 cuts of its faces together."]}}